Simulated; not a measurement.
{"reaction": "TaCl5 + Al(C2H5)3 → Ta(C2H5)Cl4 + Al(C2H5)2Cl", "what": "Exchange of ligands in the gas: Cl on Ta changes places with C2H5 on the Al of Al(C2H5)3.", "about": "One reaction of two uncharged molecules in the gas. The first is a precursor for atomic layer or chemical vapour deposition, a fragment of one or the product of its earlier exchanges, and the other a co-reactant, etchant, by-product or radical that it may meet. Such reactions run where doses overlap, and are only analogues of those on a surface. The reaction was listed by rule, so the same pair may react faster in another way, and its molecules may never have been made. Each is taken as a monomer, though some, such as BH3 and many of Al's, dimerise. Formulas show which atoms are joined, and no multiple bonds.", "method": {"program": "PySCF 2.15.1, in Gaussian basis sets with density fitting. Elements beyond Kr have scalar-relativistic core potentials, and lighter ones no relativity.", "search": "The learned potential OrbMol-v2 searched each molecule's shapes, conformers and spins. It sought the path from random guesses with the bonds half made, and by drawing the free molecules together, and followed each saddle down on both sides. Isomers of one complex are taken to interconvert freely.", "structures": "The lowest few forms of each molecule and the lowest path's saddles were relaxed in ωB97X-D3(BJ), in def2-TZVP with def2-SVP on C and H. So were that path's intermediates, and the reactants' complex and the deepest one where the potential binds them by over 34 kJ/mol, in one whole spin. That functional also gave the harmonic vibrations (by finite differences), the dipoles, the Mayer bond orders and the Hirshfeld charges, whose free atoms are spherical, spin-restricted Hartree–Fock ones.", "energies": "Single points on those structures in def2-TZVPD, with no counterpoise correction. ωB97M-V is the main method, and each molecule has the spin that is lowest in it. Open shells are unrestricted, and so is a singlet saddle, pair's complex or molecule with a partly filled d shell, where ωB97X-D3(BJ) finds that lower. Those states were tested for stability only in that functional, from which the others start. The d⁰ molecules of Cr, Ru and Os were tested too, unless a doubt says otherwise, but are taken as open shells only where all four functionals prefer that by 8 kJ/mol or more, since exact exchange favours it. Other singlet molecules are restricted and untested. r²SCAN has no exact exchange, and usually puts barriers too low. Spin–orbit coupling is left out, but for the levels of free O, OH and halogen atoms, which are from separate first-order PBE0 runs in our DFT code.", "CCSD(T)": "On restricted Hartree–Fock orbitals with a frozen core, in def2-TZVPP, plus MP2's change on going to def2-QZVPP. It isn't extrapolated to a complete basis. Transition metals' outer s and p shells, and the d shells of Ga to Br and In to I, are correlated in these valence bases with no counterpoise correction, which overbinds their saddles and complexes (by up to 26 kJ/mol, or 39%, in a few tests in MP2).", "thermal_terms": "Ideal gases at 1 bar, of rigid rotors with unscaled harmonic vibrations, each in one conformer. The entropy of modes under about 100 cm⁻¹ is damped by Grimme's formula. All the methods share these terms.", "rates": "Transition-state theory from the free reactants over each saddle, with Eckart's tunnelling. That is in series with their meeting, as hard spheres 5 Å across, and with the products' parting, by detailed balance with such a meeting (or for a single product, with its falling apart at kT/h). They're forward rates, in the limit of high pressure, with any complex in a steady state. An error of 10 kJ/mol changes one eightfold at 300 °C. The shared entropies' error can be tenfold too, and isn't in the spread."}, "known_errors": ["Against measurements on small molecules, ωB97M-V missed three of our five marks. Its reaction enthalpies are off by 7 kJ/mol on average (8%) in 27 cases with no transition metal, which passed, and by 20 (24%) in 14 with one, which missed. Its 16 rates of abstraction are off threefold on average, which passed. Its 12 other rates are off twentyfold, and their changes between like cases by 106%, which missed. The worst are its only two of transition metals: Ti(NMe2)4 with NH3 is ten million times too slow, for no known reason, and Fe(CO)4 with H2, which changes spin, 20,000 times too fast. Its 20 activation energies are off by 7 kJ/mol (42%), which missed. In that order CCSD(T), which lacks that Ti case, is off by 6%, 16%, elevenfold, eightfold and 21%. Four more cases have no calculated rate. Nearly all the rates are of silanes and germanes, and none is of Mo, W, Ru, Rh or Ir, nor of an exchange between centres, a silylation, an addition to an oxo or a transfer of O.", "In 47 random cases with a rate, most of them small, a separate search from other random starts gave one over ten times higher in 1 (2%), by 300,000 times, and over ten times lower in 2.", "DFT refines only the potential's lowest saddle for a stage, unless that fails. "], "molecules": {"TaCl5": {"spin": "singlet", "reacting_bonds": ["Ta–Cl 2.27 Å, order 1.22"], "charges_e": ["Ta +0.61"], "dipole_D": 0.0, "symmetry_number": 6}, "Al(C2H5)3": {"spin": "singlet", "reacting_bonds": ["Al–C 1.96 Å, order 1.03"], "charges_e": ["Al +0.57"], "dipole_D": 0.0, "symmetry_number": 3}, "Ta(C2H5)Cl4": {"spin": "singlet", "reacting_bonds": ["Ta–C 2.13 Å, order 1.06"], "charges_e": ["Ta +0.62"], "dipole_D": 1.88, "symmetry_number": 1}, "Al(C2H5)2Cl": {"spin": "singlet", "reacting_bonds": ["Al–Cl 2.11 Å, order 1.14"], "charges_e": ["Al +0.56"], "dipole_D": 2.16, "symmetry_number": 2}}, "reaction_enthalpy_at_298_K_kJ_mol": {"ωB97M-V": -59.6, "PW6B95-D3(BJ)": -55.2, "PBE0-D3(BJ)": -55.0, "r²SCAN-D4": -53.0, "CCSD(T)": -60.9, "range": "7.9 kJ/mol, 14% of their mean size", "signs": "agree"}, "of_which_zero_point_kJ_mol": 3.6, "reaction_entropy_at_298_K_J_mol_K": 11.3, "ωB97M-V_reaction_free_energy_at_1_bar_kJ_mol": {"100 °C": -64.0, "200 °C": -65.5, "300 °C": -67.0, "400 °C": -68.6}, "paths": [{"whole_spin": "singlet", "tries": 116, "path": "The lowest found. A lower one may exist.", "stages": [{"no_barrier": "On the potential the free reactants can fall together into an intermediate with both the old and the new bonds with no barrier. ωB97X-D3(BJ) single points at 26 places on that approach, from +4 to -117 kJ/mol over those molecules in their lowest spins, show none over 4 kJ/mol, though one between two of them wouldn't show, and that functional and basis tend to bind more than ωB97M-V does."}, {"saddle_between": "an intermediate with both the old and the new bonds and the products' complex, by descents in DFT", "imaginary_mode_cm-1": "55i", "enthalpy_over_the_free_reactants_at_298_K_kJ_mol": {"ωB97M-V": -75.5, "PW6B95-D3(BJ)": -77.1, "PBE0-D3(BJ)": -67.1, "r²SCAN-D4": -59.4, "range": "17.7 kJ/mol, 25% of their mean size", "signs": "agree"}, "of_which_zero_point_kJ_mol": 8.5, "entropy_at_298_K_J_mol_K": -206.3, "parting": ["Ta–Cl 2.70 Å, order 0.41", "Al–C 2.86 Å, order 0.11"], "forming": ["Ta–C 2.21 Å, order 0.97", "Al–Cl 2.19 Å, order 0.83"], "charge_on_the_first_reactants_atoms_e": -0.07, "structure_Å": "Ta 0.00 0.00 0.00; Cl 2.15 -0.32 -0.74; Cl -2.29 -0.03 0.49; Cl 0.54 0.04 2.25; Cl -0.02 2.20 -0.57; Cl 0.10 -2.62 0.62; Al -1.81 -3.13 -0.32; C -3.33 -3.13 0.88; H -3.82 -4.12 0.73; H -4.08 -2.39 0.56; C -3.00 -2.94 2.37; H -2.30 -3.71 2.73; H -2.52 -1.97 2.55; H -3.90 -2.99 3.01; C -0.72 -0.97 -1.85; H -1.09 -0.02 -2.30; H -1.69 -1.52 -1.77; C 0.21 -1.68 -2.83; H -0.34 -2.09 -3.69; H 0.75 -2.51 -2.34; H 0.97 -0.99 -3.22; C -1.75 -4.28 -1.88; H -0.77 -4.28 -2.39; H -1.88 -5.30 -1.48; C -2.88 -3.98 -2.88; H -2.76 -2.98 -3.35; H -3.87 -3.98 -2.40; H -2.92 -4.71 -3.70"}], "lowest_complexes_found": [{"what": "the products' complex", "enthalpy_over_the_free_reactants_at_298_K_kJ_mol": {"ωB97M-V": -132.4, "PW6B95-D3(BJ)": -132.1, "PBE0-D3(BJ)": -125.3, "r²SCAN-D4": -117.3, "range": "15.1 kJ/mol, 12% of their mean size", "signs": "agree"}, "entropy_at_298_K_J_mol_K": -188.8, "parting": ["Ta–Cl 2.57 Å, order 0.56", "Al–C 3.63 Å, order 0.00"], "forming": ["Ta–C 2.16 Å, order 1.11", "Al–Cl 2.28 Å, order 0.63"], "other_bonds_between_the_two": ["Cl–Al 2.30 Å, order 0.60"], "charge_on_the_first_reactants_atoms_e": 0.07}, {"what": "an intermediate with both the old and the new bonds", "enthalpy_over_the_free_reactants_at_298_K_kJ_mol": {"ωB97M-V": -83.6, "PW6B95-D3(BJ)": -95.0, "PBE0-D3(BJ)": -85.1, "r²SCAN-D4": -77.6, "range": "17.4 kJ/mol, 20% of their mean size", "signs": "agree"}, "entropy_at_298_K_J_mol_K": -203.8, "parting": ["Ta–Cl 2.52 Å, order 0.61", "Al–C 2.14 Å, order 0.49"], "forming": ["Ta–C 2.38 Å, order 0.63", "Al–Cl 2.27 Å, order 0.60"], "other_bonds_between_the_two": ["Ta–H 2.19 Å, order 0.14"], "charge_on_the_first_reactants_atoms_e": 0.03}, {"what": "the reactants' complex", "enthalpy_over_the_free_reactants_at_298_K_kJ_mol": {"ωB97M-V": -38.9, "PW6B95-D3(BJ)": -48.1, "PBE0-D3(BJ)": -42.8, "r²SCAN-D4": -35.6, "range": "12.5 kJ/mol, 30% of their mean size", "signs": "agree"}, "entropy_at_298_K_J_mol_K": -189.2, "parting": ["Ta–Cl 2.42 Å, order 0.84", "Al–C 2.00 Å, order 0.86"], "forming": ["Ta–C 2.67 Å, order 0.32", "Al–Cl 2.52 Å, order 0.35"], "other_bonds_between_the_two": ["Ta–H 2.27 Å, order 0.13", "Ta–H 2.26 Å, order 0.13"], "charge_on_the_first_reactants_atoms_e": 0.09}]}], "rates": {"°C": [100, 200, 300, 400], "log10_rate_constant_cm3_per_molecule_and_s": {"ωB97M-V": [-9.6, -9.6, -10.0, -10.8], "PW6B95-D3(BJ)": [-9.6, -9.6, -10.0, -10.7], "PBE0-D3(BJ)": [-9.6, -9.9, -10.7, -11.4], "r²SCAN-D4": [-9.7, -10.5, -11.4, -12.0], "range": [0.1, 0.9, 1.4, 1.3]}, "ωB97M-V_log10_chance_per_collision": [0.0, 0.0, -0.5, -1.3], "ωB97M-V_limited_at_300_°C_by": "a saddle", "ωB97M-V_tunnelling_factor_at_the_highest_saddle": [1.0, 1.0, 1.0, 1.0]}, "doubts": ["Some of these results are doubtful; see the notes after them."], "notes_on_the_results": {"doubts": ["Its highest saddle lies below the free reactants in electronic energy, where transition-state theory overstates the rate."]}, "run_times": ["search over shapes, conformers and spins, with the learned potential OrbMol-v2, 4 runs (6 to 22 atoms): 20 to 98 s each on 4 vCPUs (AMD EPYC).", "ωB97X-D3(BJ) relaxations and vibrations, and single points in four functionals, in PySCF, 4 runs (6 to 22 atoms): 462 to 1,034 s each on 8 vCPUs (AMD EPYC).", "search for a reaction's path, with the learned potential OrbMol-v2 (28 atoms): 978 s on 16 vCPUs (Intel Xeon).", "ωB97X-D3(BJ) single points along a path, in PySCF (28 atoms): 1,083 s on 16 vCPUs (AMD EPYC).", "ωB97X-D3(BJ) saddle search and vibrations, and single points in four functionals, in PySCF (28 atoms): 10,294 s on 16 vCPUs (AMD EPYC).", "ωB97X-D3(BJ) relaxation of a complex, its vibrations, and single points in four functionals, in PySCF, 3 runs (28 atoms): 5,741 to 6,825 s each on 16 vCPUs (AMD EPYC, Intel Xeon).", "CCSD(T) in a triple-zeta basis, and MP2 in that and a quadruple-zeta one, in PySCF, 3 runs (6 to 16 atoms): 460 to 1,979 s each on 16 vCPUs (AMD EPYC, Intel Xeon).", "CCSD(T) in a triple-zeta basis, and MP2 in that and a quadruple-zeta one, in PySCF (22 atoms): 1,993 s on 32 vCPUs (AMD EPYC)."]}